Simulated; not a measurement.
{"material": "P6₃/mmc Tl(10-10) on C2/c SrSiO₃(11-1)", "family": "metals on semiconductors and insulators", "design": {"substrate": "SrSiO3", "film": "Tl", "fit": 1}, "method": "One abrupt interface between two stoichiometric slabs in vacuum, at 0 K, with the film strained to the substrate. Indices are on the axes of each space group's standard setting. Each crystal was relaxed beforehand in r²SCAN+rVV10 in VASP. The learned potential PET-MAD ranked its faces and endings, and with D3 chose the arrangement, and but for magnetic metals and some other magnets set the film's thinning and inner displacements and each slab's far face, which DFT holds as they are. r²SCAN+rVV10 in our DFT code (PAW, 480 eV, dipole correction) relaxed up to 6 Å on each side of the interface, and the same atoms of each slab alone, for up to three pairs of endings. The values are those of the pair with the highest work of separation less the cost of its two cuts, which is the potential's less what the bare slabs gain in DFT. Band edges are those of the unstrained bulk crystals in HSE06, plus any spin–orbit shift from r²SCAN in VASP, lined up by the atoms' potentials in each slab's middle, and followed to the interface along any field there.", "check_against_measurements": {"summary": "The barriers were compared with published measurements on 249 pairs, whatever face was measured and with a pair's two barriers related by its measured gap, and were 0.45 eV off for electrons and 0.53 for holes (root mean square), with the largest misses on wide gaps. Their differences between two substrates under one metal beat predicting none, though for electrons only narrowly without the gaps of over 5 eV, but those between two metals on one substrate didn't: they were 0.44 eV off against 0.38, though 70% of those measured at 0.2 eV or more had the right sign. The works were compared with those of 62 pairs, mostly from liquid drops on ceramics or glass and then raised by 28% (the median by which the solid metals' calculated surface energies exceed their liquids' measured surface tensions), and were 0.76 J/m² too high on average, most of all on nitrides, SiC and diamond, and their differences were worse than predicting none (1.04 against 0.54 J/m²). The dipole is unchecked. Where two metals' barriers were calculated to differ by 0.65 eV or more, the measured difference was typically a third of that, so a ranking of metals is the calculation's, and may not hold in real contacts. The 25 electron barriers that were calculated at 0.6 eV or less, with 1.5 eV or more for holes, were 0.5 eV too low on average. About a fifth of the library was added after this comparison: most of its magnets, ordered alloys and semimetals, every crystal of over 24 atoms, and those with Pr, Nd or a noble gas. Eleven electron barriers with those metals, seven of them Cr's, were then 0.77 eV off, or 0.43 without Cr on BN, which was 2.2 eV too low. Three more were stopped unfinished.", "properties": {"electron barrier": {"bar": "missed, with an error in a change of substrate of 0.63 eV, against a bar of 0.40 and 1.31 for predicting no change", "least_change_taken_as_resolved": "0.65 eV"}, "hole barrier": {"bar": "missed, with an error in a change of substrate of 0.80 eV, against a bar of 0.40 and 1.71 for predicting no change", "least_change_taken_as_resolved": "0.8 eV"}}, "failed": {"a barrier's change between two metals on one substrate": "an error of 0.44 eV, against a bar of 0.40 and 0.38 for predicting no change", "work of separation": "an error in a change of 1.04 J/m², against a bar of 0.45 and 0.54 for predicting no change"}}, "known_limit": "Against measurements of liquid metals on crystals with a gap, this method's works of separation did worse than predicting no change. They are those of ideal, clean faces, and can be many times the measured ones, above all on diamond, SiC and nitrides.", "warnings": ["Only those faces of SrSiO₃ that have small cells were tried, so it may have one of lower energy.", "Nothing tests how far the two crystals would react in time, or whether this interface could be grown. Other faces, endings or oxygen contents can give very different values."], "caution": "Some of these results are doubtful; see the notes after them.", "substrate": {"formula": "SrSiO3", "space_group": "C2/c", "lattice_lengths_A": [12.29, 7.119, 10.878], "face": "(11-1)", "cells_in_the_ending": 1, "outer_planes_before_relaxing": "O, SiO₂ at 1.2 Å, Sr₂ at 1.6 Å, O₂ at 2.0 Å (the cut goes through a plane of SrSiO₃, and leaves it partly filled, with SrSiO₂)", "on_the_relaxed_bare_face": "each element's outermost atom lies at a depth of 0.0 Å for O, 0.9 Å for Si and 1.5 Å for Sr", "hse06_gap_eV": 6.46, "r2scan_rvv10_gap_without_spin_orbit_coupling_eV": 5.24, "spin_orbit_coupling_included": true, "bare_ionisation_energy_eV": 8.0, "bare_electron_affinity_eV": 1.54}, "film": {"formula": "Tl", "space_group": "P6_3/mmc", "lattice_lengths_A": [3.499, 3.499, 5.533], "face": "(10-10)", "cells_in_the_ending": 1, "outer_planes_before_relaxing": "Tl, Tl at 1.0 Å", "note": "The lattice lengths are the unstrained crystal's, and the bare levels the strained film's.", "bare_work_function_eV": 3.62}, "fit": "4 cells of Tl(10-10) on 1 of SrSiO₃(11-1), with [1-210] along [1-10], in 77.7 Å² and 152 atoms; the film is strained by +1.5% and −1.2% in the plane and −0.2% along its normal", "values": {"electron_barrier_eV": 2.04, "hole_barrier_eV": 4.42, "work_of_separation_J_per_m2": 0.38, "shortest_distance_across_A": 2.66, "interface_dipole_eV": 0.05}, "standard_errors": {}, "definitions": {"electron_barrier_eV": "The substrate's conduction edge less the Fermi level.", "hole_barrier_eV": "The Fermi level less the substrate's valence edge.", "work_of_separation_J_per_m2": "The energy to part the interface into two relaxed slabs, with the film still strained.", "shortest_distance_across_A": "The shortest distance between an atom of the substrate and one of the film.", "interface_dipole_eV": "How far joining raises the film's levels against the substrate's, from where a common vacuum level puts them."}, "search": ["the learned potential PET-MAD, with D3's dispersion, relaxed 32 placings, and has a work of separation of 0.52 J/m² for this one", "SrSiO₃ ends, before relaxing and in one cell of its face, in O, SiO₂ at 1.2 Å, Sr₂ at 1.6 Å, O₂ at 2.0 Å (the cut goes through a plane of SrSiO₃, and leaves it partly filled, with SrSiO₂)", "Tl ends, before relaxing and in one cell of its face, in Tl, Tl at 1.0 Å"], "other_endings": [], "bonding": "shortest distance across 2.66 Å (Tl–O, the film's atom first); contacts within 1.17 times their covalent radii and 0.7 Å of both atoms' shortest: Tl–Sr 2.6 per nm² at 3.70–3.81 Å", "structure": {"cell_A": [[7.102, 0.0, 0.0], [-0.082, 10.942, 0.0], [0.0, 0.0, 50.4]], "symbols": "O O Si O Sr Sr O O O Si O Si O O Sr Sr O O Si O Si O O O Sr Sr O O Si O O Si O O Sr Sr O O O Si O Si O O Sr Sr O O Si O Si O O O Sr Sr O O Si O O Si O O Sr Sr O O O Si O Si O O Sr Sr O O Si O Si O O O Sr Sr O O Si O O Si O O Sr Sr O O O Si O Si O O Sr Sr O O Si O Si O O O Sr Sr O Si O O Tl Tl Tl Tl Tl Tl Tl Tl Tl Tl Tl Tl Tl Tl Tl Tl Tl Tl Tl Tl Tl Tl Tl Tl Tl Tl Tl Tl Tl Tl Tl Tl", "substrate_atoms": 120, "positions_from_the_learned_potential_A": [[2.87, 5.19, 7.69], [3.14, 7.92, 8.59], [3.39, 6.34, 8.62], [5.06, 6.26, 8.86], [5.39, 8.81, 9.22], [1.75, 3.68, 9.17], [0.52, 9.97, 9.46], [6.81, 4.49, 9.83], [2.73, 5.9, 10.14], [6.01, 5.82, 10.12], [0.78, 1.71, 10.36], [0.36, 0.18, 10.51], [6.7, 7.19, 10.62], [5.79, 0.22, 10.74], [1.84, 8.24, 10.81], [5.51, 2.8, 11.14], [5.0, 5.37, 11.38], [4.09, 9.21, 11.4], [3.35, 5.26, 11.53], [3.05, 3.68, 11.46], [4.75, 10.55, 11.98], [0.93, 10.63, 11.97], [4.06, 0.87, 12.54], [2.96, 6.24, 12.71], [1.94, 1.97, 12.89], [5.39, 7.4, 13.02], [5.78, 10.07, 13.2], [6.55, 2.96, 13.24], [0.34, 10.01, 13.41], [0.72, 8.47, 13.48], [6.49, 5.61, 14.27], [6.87, 4.06, 14.34], [0.76, 0.15, 14.55], [1.43, 4.02, 14.56], [1.82, 6.66, 14.77], [5.35, 1.15, 14.87], [4.26, 7.72, 15.16], [3.2, 2.25, 15.28], [6.24, 3.5, 15.78], [2.45, 3.55, 15.8], [4.22, 10.34, 16.21], [3.87, 8.79, 16.27], [3.14, 4.88, 16.34], [2.21, 8.69, 16.46], [5.37, 5.86, 16.74], [1.86, 0.39, 16.74], [1.43, 3.02, 17.02], [0.5, 6.83, 17.13], [6.87, 2.93, 17.21], [6.52, 1.38, 17.27], [1.19, 8.16, 17.68], [4.51, 8.21, 17.7], [0.44, 9.46, 18.2], [6.48, 4.0, 18.32], [5.39, 10.57, 18.61], [1.82, 5.06, 18.71], [2.21, 7.7, 18.92], [2.97, 0.62, 18.93], [3.87, 7.65, 19.14], [4.25, 6.1, 19.21], [2.92, 3.27, 19.97], [3.31, 1.72, 20.04], [4.21, 8.75, 20.24], [4.96, 1.67, 20.26], [5.35, 4.31, 20.46], [1.7, 9.75, 20.56], [0.69, 5.37, 20.85], [6.65, 10.85, 20.98], [2.67, 1.16, 21.47], [5.98, 1.21, 21.5], [0.65, 8.0, 21.91], [0.3, 6.44, 21.97], [6.67, 2.54, 22.04], [5.75, 6.35, 22.16], [1.8, 3.51, 22.44], [5.31, 8.99, 22.44], [4.96, 0.68, 22.71], [4.03, 4.49, 22.83], [3.3, 0.58, 22.91], [2.87, 9.97, 22.97], [4.73, 5.82, 23.37], [0.94, 5.87, 23.4], [3.97, 7.12, 23.9], [2.92, 1.66, 24.02], [1.82, 8.22, 24.31], [5.35, 2.71, 24.41], [5.74, 5.35, 24.61], [6.42, 9.22, 24.63], [0.3, 5.31, 24.83], [0.68, 3.76, 24.91], [6.45, 0.9, 25.74], [6.75, 10.3, 25.76], [0.62, 6.4, 25.95], [1.31, 10.25, 25.99], [1.78, 1.97, 26.13], [5.2, 7.39, 26.24], [4.21, 3.11, 26.5], [3.08, 8.48, 26.69], [6.14, 9.69, 27.2], [2.33, 9.77, 27.22], [4.12, 5.68, 27.76], [3.81, 4.11, 27.66], [3.08, 0.16, 27.79], [2.17, 3.99, 27.84], [5.35, 1.12, 28.22], [1.65, 6.58, 28.06], [1.35, 9.2, 28.45], [0.48, 2.14, 28.6], [6.78, 9.17, 28.65], [6.4, 7.63, 28.77], [1.16, 3.51, 29.09], [4.48, 3.46, 29.04], [0.35, 4.83, 29.44], [6.48, 10.29, 29.73], [5.42, 5.78, 30.02], [1.78, 0.44, 30.02], [2.16, 3.07, 30.33], [3.81, 2.94, 30.48], [4.1, 1.38, 30.58], [4.37, 4.02, 31.52], [6.0, 6.16, 42.71], [4.2, 8.9, 41.8], [0.68, 6.16, 39.7], [5.98, 8.9, 38.78], [6.16, 6.29, 36.73], [4.27, 9.0, 35.55], [0.75, 6.22, 33.45], [6.18, 9.08, 32.18], [6.04, 0.69, 42.71], [4.24, 3.43, 41.8], [0.72, 0.69, 39.7], [6.02, 3.43, 38.78], [6.27, 0.54, 36.59], [4.48, 3.35, 35.93], [1.07, 0.4, 33.67], [6.31, 3.2, 33.05], [2.45, 6.16, 42.71], [0.64, 8.9, 41.8], [4.23, 6.16, 39.7], [2.43, 8.9, 38.78], [2.65, 6.18, 36.68], [0.86, 8.76, 35.57], [4.52, 6.21, 33.78], [2.73, 8.53, 32.33], [2.49, 0.69, 42.71], [0.69, 3.43, 41.8], [4.27, 0.69, 39.7], [2.47, 3.43, 38.78], [2.67, 0.68, 36.68], [0.73, 3.48, 36.09], [4.37, 0.61, 33.19], [2.56, 3.52, 33.43]], "relaxed_positions_A": [[2.87, 5.19, 7.69], [3.14, 7.92, 8.59], [3.39, 6.34, 8.62], [5.06, 6.26, 8.86], [5.39, 8.81, 9.22], [1.75, 3.68, 9.17], [0.52, 9.97, 9.46], [6.81, 4.49, 9.83], [2.73, 5.9, 10.14], [6.01, 5.82, 10.12], [0.78, 1.71, 10.36], [0.36, 0.18, 10.51], [6.7, 7.19, 10.62], [5.79, 0.22, 10.74], [1.84, 8.24, 10.81], [5.51, 2.8, 11.14], [5.0, 5.37, 11.38], [4.09, 9.21, 11.4], [3.35, 5.26, 11.53], [3.05, 3.68, 11.46], [4.75, 10.55, 11.98], [0.93, 10.63, 11.97], [4.06, 0.87, 12.54], [2.96, 6.24, 12.71], [1.94, 1.97, 12.89], [5.39, 7.4, 13.02], [5.78, 10.07, 13.2], [6.55, 2.96, 13.24], [0.34, 10.01, 13.41], [0.72, 8.47, 13.48], [6.49, 5.61, 14.27], [6.87, 4.06, 14.34], [0.76, 0.15, 14.55], [1.43, 4.02, 14.56], [1.82, 6.66, 14.77], [5.35, 1.15, 14.87], [4.26, 7.72, 15.16], [3.2, 2.25, 15.28], [6.24, 3.5, 15.78], [2.45, 3.55, 15.8], [4.22, 10.34, 16.21], [3.87, 8.79, 16.27], [3.14, 4.88, 16.34], [2.21, 8.69, 16.46], [5.37, 5.86, 16.74], [1.86, 0.39, 16.74], [1.43, 3.02, 17.02], [0.5, 6.83, 17.13], [6.87, 2.93, 17.21], [6.52, 1.38, 17.27], [1.19, 8.16, 17.68], [4.51, 8.21, 17.7], [0.44, 9.46, 18.2], [6.48, 4.0, 18.32], [5.39, 10.57, 18.61], [1.82, 5.06, 18.71], [2.21, 7.7, 18.92], [2.97, 0.62, 18.93], [3.87, 7.65, 19.14], [4.25, 6.1, 19.21], [2.92, 3.27, 19.97], [3.31, 1.72, 20.04], [4.21, 8.75, 20.24], [4.96, 1.67, 20.26], [5.35, 4.31, 20.46], [1.7, 9.75, 20.56], [0.69, 5.37, 20.85], [6.65, 10.85, 20.98], [2.67, 1.16, 21.47], [5.98, 1.21, 21.5], [0.65, 8.0, 21.91], [0.3, 6.44, 21.97], [6.67, 2.54, 22.04], [5.75, 6.35, 22.16], [1.8, 3.51, 22.44], [5.31, 8.99, 22.44], [4.96, 0.68, 22.71], [4.03, 4.49, 22.83], [3.3, 0.58, 22.91], [2.87, 9.97, 22.97], [4.73, 5.82, 23.37], [0.94, 5.87, 23.4], [3.97, 7.12, 23.9], [2.92, 1.66, 24.02], [1.82, 8.22, 24.31], [5.35, 2.71, 24.41], [5.74, 5.35, 24.61], [6.42, 9.22, 24.63], [0.3, 5.31, 24.83], [0.68, 3.76, 24.91], [6.45, 0.91, 25.69], [6.75, 10.31, 25.75], [0.63, 6.41, 25.94], [1.31, 10.26, 25.97], [1.78, 1.97, 26.16], [5.22, 7.4, 26.28], [4.19, 3.16, 26.44], [3.1, 8.5, 26.65], [6.14, 9.71, 27.19], [2.33, 9.79, 27.2], [4.11, 5.71, 27.72], [3.81, 4.14, 27.63], [3.08, 0.18, 27.77], [2.15, 4.01, 27.8], [5.34, 1.11, 28.28], [1.65, 6.6, 28.08], [1.35, 9.2, 28.42], [0.48, 2.14, 28.54], [6.79, 9.19, 28.64], [6.39, 7.65, 28.74], [1.13, 3.52, 29.03], [4.47, 3.47, 28.99], [0.31, 4.84, 29.36], [6.49, 10.32, 29.72], [5.42, 5.81, 30.04], [1.77, 0.46, 30.04], [2.15, 3.09, 30.26], [3.8, 2.97, 30.44], [4.09, 1.41, 30.54], [4.33, 4.07, 31.47], [6.14, 6.12, 42.69], [4.33, 8.85, 41.78], [0.82, 6.12, 39.68], [6.12, 8.86, 38.76], [6.15, 6.22, 36.69], [4.31, 8.91, 35.6], [0.74, 6.36, 33.59], [6.16, 9.03, 32.36], [6.18, 0.65, 42.69], [4.37, 3.38, 41.78], [0.86, 0.65, 39.68], [6.16, 3.38, 38.76], [6.18, 0.54, 36.57], [4.49, 3.36, 35.87], [1.05, 0.36, 33.67], [6.32, 3.18, 33.0], [2.59, 6.12, 42.69], [0.78, 8.85, 41.78], [4.37, 6.12, 39.68], [2.57, 8.86, 38.76], [2.61, 6.18, 36.67], [0.82, 8.84, 35.68], [4.44, 6.18, 33.79], [2.73, 8.63, 32.44], [2.63, 0.65, 42.69], [0.82, 3.38, 41.78], [4.41, 0.65, 39.68], [2.61, 3.38, 38.76], [2.69, 0.59, 36.64], [0.77, 3.36, 36.01], [4.38, 0.58, 33.36], [2.5, 3.53, 33.36]], "largest_force_eV_per_A": 0.05}, "notes_on_the_results": {"warnings": ["SrSiO₃'s bare levels, and so the dipole, are those of its partly filled plane, and may be far from a real surface's. So may the line-up, where the crystals hardly bond."]}, "run_times": ["structure search with the learned potential PET-MAD and D3 (152 atoms): 429 s on 16 vCPUs (Intel Xeon).", "r²SCAN+rVV10 potentials and edges of a bulk crystal in our DFT code (30 atoms): 16 s on 16 vCPUs (AMD EPYC).", "HSE06 band edges of a bulk crystal in our DFT code (30 atoms): 9 s on 60 vCPUs (AMD EPYC).", "r²SCAN+rVV10 relaxation of a slab in our DFT code, 3 runs (32 to 152 atoms): 62 to 410 s each on 16 vCPUs (AMD EPYC, Intel Xeon).", "r²SCAN+rVV10 single point of a slab in our DFT code (152 atoms): 191 s on 60 vCPUs (AMD EPYC).", "r²SCAN+rVV10 single point of a slab in our DFT code, 2 runs (32 to 120 atoms): 82 to 294 s each on 16 vCPUs (AMD EPYC, Intel Xeon)."]}